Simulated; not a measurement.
{"series": "NH₂ replaced by Cl, on β-Si₃N₄(10-10) with 4.5 NH₂ and 4.5 NH per nm²", "what_changes": "the coverage", "about": "These values are gathered from the members' own records, and the series may have further members that aren't given here. A pair of members is compared in the methods that have both. The methods disagree on it if two put it in opposite orders, each by more than any stated margin, and it's otherwise too close to tell if one is within that margin. Signs are counted likewise. A percentage is null where the mean size is within the margin. Agreement between methods doesn't show that they're right.", "quantities": [{"quantity": "the mean energy of NH₂(surface) + HCl(g) → Cl(surface) + NH₃(g), in eV", "methods_and_checks": ["r²SCAN+rVV10, on the lowest structures that a search on learned potentials and DFT's relaxations found. A mean or a change counts from the starting surface. RPBE, rev-vdW-DF2 and HSE06 are single points on the r²SCAN+rVV10 structures and lattice, and of those only rev-vdW-DF2 has dispersion. The cell keeps the untreated lattice, so a modified layer can be strained. Energies have no zero-point, thermal or spin–orbit terms, and none is a barrier. These values haven't been checked against measurements."], "members": [{"member": "0.8 per nm², or 1/6 for each (1×1) cell of the unreconstructed face", "note": "The added atoms lie on the surface, and break none of its back bonds.", "r²SCAN+rVV10": -0.37, "RPBE": -0.36, "rev-vdW-DF2": -0.34, "HSE06": -0.36}, {"member": "1.5 per nm², or 1/3 for each (1×1) cell of the unreconstructed face", "note": "The added atoms lie on the surface, and break none of its back bonds.", "r²SCAN+rVV10": -0.31, "RPBE": -0.31, "rev-vdW-DF2": -0.29, "HSE06": -0.3}, {"member": "3.0 per nm², or 2/3 for each (1×1) cell of the unreconstructed face", "note": "The added atoms lie on the surface, and break none of its back bonds.", "r²SCAN+rVV10": -0.23, "RPBE": -0.24, "rev-vdW-DF2": -0.22, "HSE06": -0.23}, {"member": "4.5 per nm², or 1 for each (1×1) cell of the unreconstructed face", "note": "The added atoms lie on the surface, and break none of its back bonds.", "r²SCAN+rVV10": -0.19, "RPBE": -0.21, "rev-vdW-DF2": -0.19, "HSE06": -0.18}], "agreement": {"margin": 0.03, "all methods": {"on_each_member's_sign": {"agree": 4, "disagree": 0}, "on_each_pair's_order": {"agree": 5, "disagree": 0, "too_close_to_tell": 1}}, "RPBE against r²SCAN+rVV10": {"on_each_member's_sign": {"agree": 4, "disagree": 0}, "on_each_pair's_order": {"agree": 5, "disagree": 0, "too_close_to_tell": 1}, "mean_difference": -0.005, "mean_absolute_difference_as_percent_of_the_mean_size": 3.6, "mean_absolute_difference_in_changes_between_members_as_percent_of_their_mean_size": 16.1}, "rev-vdW-DF2 against r²SCAN+rVV10": {"on_each_member's_sign": {"agree": 4, "disagree": 0}, "on_each_pair's_order": {"agree": 5, "disagree": 0, "too_close_to_tell": 1}, "mean_difference": 0.015, "mean_absolute_difference_as_percent_of_the_mean_size": 5.5, "mean_absolute_difference_in_changes_between_members_as_percent_of_their_mean_size": 16.1}, "HSE06 against r²SCAN+rVV10": {"on_each_member's_sign": {"agree": 4, "disagree": 0}, "on_each_pair's_order": {"agree": 6, "disagree": 0}, "mean_difference": 0.0075, "mean_absolute_difference_as_percent_of_the_mean_size": 2.7, "mean_absolute_difference_in_changes_between_members_as_percent_of_their_mean_size": 4.8}}}, {"quantity": "the rise of the vacuum level over the slab's inside, in eV", "methods_and_checks": ["r²SCAN+rVV10, on the lowest structures that a search on learned potentials and DFT's relaxations found. A mean or a change counts from the starting surface. RPBE, rev-vdW-DF2 and HSE06 are single points on the r²SCAN+rVV10 structures and lattice, and of those only rev-vdW-DF2 has dispersion. The cell keeps the untreated lattice, so a modified layer can be strained. Energies have no zero-point, thermal or spin–orbit terms, and none is a barrier. These values haven't been checked against measurements."], "members": [{"member": "0.8 per nm², or 1/6 for each (1×1) cell of the unreconstructed face", "r²SCAN+rVV10": 0.33, "RPBE": 0.32, "rev-vdW-DF2": 0.31, "HSE06": 0.33}, {"member": "1.5 per nm², or 1/3 for each (1×1) cell of the unreconstructed face", "r²SCAN+rVV10": 0.6, "RPBE": 0.59, "rev-vdW-DF2": 0.58, "HSE06": 0.61}, {"member": "3.0 per nm², or 2/3 for each (1×1) cell of the unreconstructed face", "r²SCAN+rVV10": 1.08, "RPBE": 1.06, "rev-vdW-DF2": 1.03, "HSE06": 1.1}, {"member": "4.5 per nm², or 1 for each (1×1) cell of the unreconstructed face", "r²SCAN+rVV10": 1.62, "RPBE": 1.58, "rev-vdW-DF2": 1.55, "HSE06": 1.64}], "agreement": {"margin": 0.03, "all methods": {"on_each_member's_sign": {"agree": 4, "disagree": 0}, "on_each_pair's_order": {"agree": 6, "disagree": 0}}, "RPBE against r²SCAN+rVV10": {"on_each_member's_sign": {"agree": 4, "disagree": 0}, "on_each_pair's_order": {"agree": 6, "disagree": 0}, "mean_difference": -0.02, "mean_absolute_difference_as_percent_of_the_mean_size": 2.2, "mean_absolute_difference_in_changes_between_members_as_percent_of_their_mean_size": 2.3}, "rev-vdW-DF2 against r²SCAN+rVV10": {"on_each_member's_sign": {"agree": 4, "disagree": 0}, "on_each_pair's_order": {"agree": 6, "disagree": 0}, "mean_difference": -0.04, "mean_absolute_difference_as_percent_of_the_mean_size": 4.4, "mean_absolute_difference_in_changes_between_members_as_percent_of_their_mean_size": 4.1}, "HSE06 against r²SCAN+rVV10": {"on_each_member's_sign": {"agree": 4, "disagree": 0}, "on_each_pair's_order": {"agree": 6, "disagree": 0}, "mean_difference": 0.0125, "mean_absolute_difference_as_percent_of_the_mean_size": 1.4, "mean_absolute_difference_in_changes_between_members_as_percent_of_their_mean_size": 1.6}}}]}